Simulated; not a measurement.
{"formula": "LiLuF4", "space_group": "I4_1/a", "property": "relaxed structure and ground state", "method": {"name": "optB86b-vdW", "program": "VASP 6.6.1", "in_general": "The crystal is relaxed with density functional theory in VASP, a plane-wave PAW code, using optB86b-vdW, a nonlocal van der Waals functional, with spin. DFT starts from a learned potential's guess (PET-MAD or PET-OMat) where that lies near the starting structure, and from the starting structure too where the guess goes far. A few collinear magnetic orders are tried wherever a moment survives, and the relaxation keeps the starting symmetry unless such an order lowers it. All this is at 0 K, for perfectly ordered crystals, without zero-point energy, spin–orbit coupling or a Hubbard U. VASP gives the energies, forces and stresses, and our own optimiser moves the atoms and the cell, with the stress corrected for the finite cutoff."}, "values": {"volume_Å3_per_atom": 11.64, "density_g_per_cm3": 6.13, "formation_energy_eV_per_atom": -3.845, "band_gap_eV": 7.39, "least_direct_gap_eV": 7.45, "magnetic_order": "none"}, "structure": {"origin_choice": 2, "cell": {"a": 5.141, "c": 10.574}, "sites": [["Li", "4a", 0, 0.25, 0.125], ["Lu", "4b", 0, 0.25, 0.625], ["F", "16f", 0.1672, 0.0325, 0.7939]], "relaxed_in": "optB86b-vdW", "starting_structure": "a guess, made by putting other elements into another crystal's structure, and relaxing or resizing it with learned potentials", "before_relaxation": {"space_group": "I4_1/a", "origin_choice": 2, "cell": {"a": 5.132, "c": 10.507}, "sites": [["Li", "4a", 0, 0.25, 0.125], ["Lu", "4b", 0, 0.25, 0.625], ["F", "16f", 0.1673, 0.0328, 0.7937]]}}, "notes_on_the_results": {"notes": ["Relaxed LiLuF₄: space group I4_1/a, 12 atoms in the primitive cell, 11.64 Å³ per atom, 6.13 g/cm³", "Neighbours: Li has 4 F at 1.89 Å [LiF₄ tetrahedron, angles 102 to 126°]. Lu has 8 F (4 at 2.22 and 4 at 2.28 Å) [LuF₈ triangular dodecahedron]. F has 1 Li at 1.89 Å and 2 Lu at 2.22 and 2.28 Å. The shortest Li–Lu distance is 3.64 Å, Li–Li 3.69 Å and Lu–Lu 3.69 Å.", "Formation energy: −3.845 eV per atom, from bcc Li (space group Im-3m), hcp Lu (space group P6_3/mmc) and F₂ molecules.", "Magnetism: no moments survive from a start with parallel spins.", "Band gap (optB86b-vdW): 7.39 eV, indirect, from a point near k = (0.27, 0.22, 0.93) to Γ. The least direct gap is 7.45 eV, at Γ. Here k is in the reciprocal axes of the conventional cell."]}, "run_times": {"this_calculation": ["The learned potential PET-MAD, first guess at the structure, which DFT may not use (12 atoms): 15 s on 4 vCPUs (Intel Xeon).", "VASP, optB86b-vdW single point, 2 runs (12 atoms): 67 s (128 k-points) and 2.0 min (32 k-points, spin-polarised, light settings) on 16 vCPUs.", "The learned potential PET-OMat, finite-difference Hessian to precondition DFT's relaxation (12 atoms): 9 s on 4 vCPUs (Intel Xeon).", "VASP, optB86b-vdW relaxation (12 atoms, 32 k-points, 3 steps): 99 s on 16 vCPUs (Intel Xeon).", "VASP, optB86b-vdW single point with band energies (12 atoms, 75 k-points, bands at 99 k-points): 2.6 min on 16 vCPUs (AMD EPYC).", "Together these used 2.0 vCPU-hours."]}}